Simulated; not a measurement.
{"formula": "Ra3Ga3NbSi2O14", "space_group": "P321", "property": "Bader charges", "method": {"name": "r²SCAN, with Bader's analysis of the density", "program": "our DFT code", "known_error": "In our tests on over 100 crystals, our DFT code's and VASP's mean charges of an element differed by 0.01 e in the median, and by about 0.3 e at most, in perchlorates, where our DFT code's match a calculation with all the electrons."}, "notes": ["Sites are numbered by element in the order of the structure's list, and are given only where an element's atoms differ by 0.05 e or more.", "A Bader charge is not an oxidation state: in a salt it's usually smaller, and in an alloy it also counts how the atoms share the space.", "Our own script averages the atoms' charges, and gives any maximum of the density on a bond between two like atoms of a non-metal or metalloid to those atoms.", "The values leave out spin–orbit coupling.", "The remaining notes are on the crystal's structure and ground state.", "Nearly all the compounds of Ra from which the hull is built are copies of like elements' compounds, so a missing competing phase is likelier than usual.", "In a wide-gap oxide of Ti, V, Nb, Ta, Mo or W, the gap in r²SCAN is typically 0 to 15% below the measured edge of absorption, by our tests."], "structure": {"cell": {"a": 8.654, "c": 5.265}, "sites": [["Ra", "3e", 0.431, 0, 0], ["Ga", "3f", 0.7427, 0, 0.5], ["Nb", "1a", 0, 0, 0], ["Si", "2d", "1/3", "2/3", 0.4885], ["O", "2d", "1/3", "2/3", 0.7912], ["O", "6g", 0.1001, 0.8861, 0.7756], ["O", "6g", 0.1788, 0.7032, 0.3671]], "relaxed_in": "r²SCAN", "starting_structure": "a guess, made by putting other elements into another crystal's structure, with its cell estimated from like compounds, by learned potentials and a fit to DFT's volumes"}, "values": {"mean_charges_e": {"Ra": 1.69, "Ga": 1.97, "Nb": 2.92, "Si": 3.3, "O": -1.47}, "charges_of_unlike_sites_e": {"O1": -1.64, "O2": -1.3, "O3": -1.57}, "mean_basin_volumes_Å3": {"Ra": 27.5, "Ga": 8.6, "Nb": 8.9, "Si": 2.9, "O": 15.6}}, "ground_state": {"method": "r²SCAN", "program": "our DFT code", "energy_above_hull_meV_per_atom": 0, "magnetic_order": "none"}, "run_times": {"this_property": ["Our DFT code, r²SCAN single point with Bader charges (23 atoms, 144 k-points): 2.0 min on 4 vCPUs (Intel Xeon)."]}}